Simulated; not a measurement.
{"formula": "Ba2Cm(BO3)2Cl", "space_group": "P2_1/m", "property": "orbital make-up of the electronic states", "method": {"name": "r²SCAN, with Löwdin's projections of the states", "program": "our DFT code", "known_error": "In our tests on 61 crystals, our DFT code and VASP agreed within 0.05 eV on a centre and 1 point on a share nine times in ten, but another choice of orbitals often changes a share by 10 to 60% of itself, and typically moves a centre by 0.1 eV, or by 0.3 for an early metal's d and 0.7 for a metal's p."}, "notes": ["Our DFT code projects the states on free atoms' orbitals, made orthogonal by Löwdin's method, and our own script averages over energy, so counts and shares are approximate.", "A shell's centre is the mean energy of the middle 80% of its filled states, over all its element's atoms, and its marks are the means around their 10% and 90% points. Its count includes its share of the bonds, so a formally empty shell has one too.", "What a shell has below the lowest energy that is counted, as in the 2s bands of N, O and F, is left out, so its count can be short.", "Energies are from the valence-band top, and states are counted down to −12 eV, or −17 for Ba 5p. A shell may have gaps between its marks, so its centre is a mean and needn't be a level. Weight in a distant band can pull a mark far out, and the centre too.", "In reality the 5f states of Cm are much changed by spin–orbit coupling and by correlation, which are left out, so their figures are only a rough guide.", "The shares of the highest filled and the lowest empty state are means over any states that are degenerate with them. Those within 0.3 eV can differ, since a flatter band nearby can outweigh that state.", "The rest of the states lies in shells that aren't named, such as most elements' outer s, or in no orbital, as between the atoms. At the lowest empty state it is so large that the named shells are a poor description. Most metals' empty p shells aren't projected on, so their neighbours' counts and shares take in part of that weight.", "The empty d shell of Ba is projected on for the shares, and not for the counts.", "The d shells of Ba and Cm are wide enough to take in part of the neighbours' states, so their weight in the filled states can be too high.", "These states are calculated without spin–orbit coupling, which would split Ba 5p.", "The remaining notes are on the crystal's structure and ground state.", "Nearly all the compounds of Cm from which the hull is built are copies of like elements' compounds, so a missing competing phase is likelier than usual.", "The gap in r²SCAN is typically 20 to 30% too narrow, by our tests.", "With spin–orbit coupling a gap in r²SCAN is usually too narrow, so it needn't be nearer the real one than the gap without.", "r²SCAN can choose the wrong magnetic order, or give one to a crystal that really has none."], "values": {"filled_shells": {"Ba 5p": {"electrons_per_atom": 5.9, "centre_eV": -11.72, "lower_mark_eV": -12.0, "upper_mark_eV": -11.0}, "Cm 6d": {"electrons_per_atom": 1.2, "centre_eV": -4.04, "lower_mark_eV": -6.5, "upper_mark_eV": -1.8}, "Cm 5f": {"electrons_per_atom": 7.1, "centre_eV": -0.85, "lower_mark_eV": -2.3, "upper_mark_eV": -0.3}, "B 2p": {"electrons_per_atom": 1.1, "centre_eV": -4.84, "lower_mark_eV": -5.7, "upper_mark_eV": -3.9}, "O 2p": {"electrons_per_atom": 5.0, "centre_eV": -3.23, "lower_mark_eV": -6.0, "upper_mark_eV": -1.4}, "Cl 3p": {"electrons_per_atom": 5.8, "centre_eV": -2.91, "lower_mark_eV": -3.3, "upper_mark_eV": -2.2}}, "shares_within_0.3_eV_of_the_valence_band_top_percent": {"Cm 5f": 65, "O 2p": 31, "Cm 6d": 1, "Ba 5d": 1, "the rest": 2}, "shares_within_0.3_eV_of_the_conduction_band_bottom_percent": {"Cm 5f": 45, "Ba 5d": 29, "Cm 6d": 5, "O 2p": 2, "B 2p": 2, "the rest": 17}, "shares_of_the_highest_filled_state_percent": {"Cm 5f": 61, "O 2p": 35, "Cm 6d": 1, "Ba 5d": 1, "the rest": 1}, "shares_of_the_lowest_empty_state_percent": {"Ba 5d": 20, "Cm 5f": 13, "Cm 6d": 4, "B 2p": 2, "O 2p": 1, "the rest": 61}}, "structure": {"cell": {"a": 6.533, "b": 5.361, "c": 11.484, "beta": 95.65}, "sites": [["Ba", "2e", 0.0958, 0.25, 0.2118], ["Ba", "2e", 0.3396, 0.25, 0.5718], ["Cm", "2e", 0.3455, 0.25, 0.9093], ["B", "2e", 0.6263, 0.25, 0.2814], ["B", "2e", 0.7898, 0.25, 0.9215], ["O", "2e", 0.4741, 0.25, 0.3556], ["O", "2e", 0.9876, 0.25, 0.8968], ["O", "4f", 0.2868, 0.5304, 0.7538], ["O", "4f", 0.3199, 0.5305, 0.0694], ["Cl", "2e", 0.8484, 0.25, 0.5829]], "relaxed_in": "r²SCAN", "starting_structure": "a guess, made by putting other elements into another crystal's structure, with its cell estimated from like compounds, by learned potentials and a fit to DFT's volumes"}, "ground_state": {"method": "r²SCAN", "program": "our DFT code", "energy_above_hull_meV_per_atom": 0, "magnetic_order": "antiferromagnetic"}, "notes_on_the_results": {"notes": ["The highest energy at which Ba 5p holds most of the states is −11.46 eV, and the next band begins 4.45 eV above that."]}, "run_times": {"this_property": ["Our DFT code, r²SCAN single point with density of states, 2 runs (24 atoms, 60 k-points, 495-point k-mesh for the density of states, spin-polarised): 6.1 to 7.1 min each on 16 vCPUs (Intel Xeon).", "Of these, the runs added for the analysis of the shells (methods run: r²SCAN) used 1.9 vCPU-hours.", "Of these, the runs added for the analysis of the band edges (methods run: r²SCAN) used 97 vCPU-minutes.", "A calculation may also rest on runs that weren't added for it."]}}